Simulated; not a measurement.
{"series": "On α-PdCl₂(110), one Pd atom takes one PEt₃ after another", "what_changes": "their number", "about": "These values are gathered from the members' own records, and the series may have further members that aren't given here. A pair of members is compared in the methods that have both. The methods disagree on it if two put it in opposite orders, each by more than any stated margin, and it's otherwise too close to tell if one is within that margin. Signs are counted likewise. A percentage is null where the mean size is within the margin. Agreement between methods doesn't show that they're right.", "quantities": [{"quantity": "the energy to take up the last ligand, in eV", "methods_and_checks": ["A model of a step in thermal atomic layer etching. Materials and reagents are varied systematically, so this pair needn't be a known or workable etch. Each value is the energy of its equation's right side less the left, so a large positive one is a very unfavourable step. What isn't in square brackets is a gas. Each gas is the one written molecule, though some would condense or form dimers, as those of Al and Ga do strongly. Plane-wave PAW DFT, with no zero-point terms. Learned potentials proposed the structures, r²SCAN+rVV10 converged them, and any other method is a single point on those. RPBE has no dispersion term, so can put a state that dispersion binds, as it does a large adsorbed molecule, far too high. This sort of step hasn't been checked against measurements on surfaces. With two or more ligands on the atom, one search alone can miss a far lower form. "], "members": [{"member": "1", "note": "[surface] + PEt₃ → [Pd with 1 PEt₃]. PEt₃ is triethylphosphine.", "r²SCAN+rVV10": -1.68, "HSE06-D3(BJ)": -1.66, "rev-vdW-DF2": -1.55, "RPBE": -0.73}, {"member": "2", "note": "[Pd with 1 PEt₃] + PEt₃ → [Pd with 2 PEt₃]. PEt₃ is triethylphosphine.", "r²SCAN+rVV10": -1.94, "HSE06-D3(BJ)": -1.94, "rev-vdW-DF2": -1.8, "RPBE": -0.3}], "agreement": {"margin": 0.03, "all methods but RPBE": {"on_each_member's_sign": {"agree": 2, "disagree": 0}, "on_each_pair's_order": {"agree": 1, "disagree": 0}}, "all methods": {"on_each_member's_sign": {"agree": 2, "disagree": 0}, "on_each_pair's_order": {"agree": 0, "disagree": 1}}, "HSE06-D3(BJ) against r²SCAN+rVV10": {"on_each_member's_sign": {"agree": 2, "disagree": 0}, "on_each_pair's_order": {"agree": 1, "disagree": 0}, "mean_difference": 0.01, "mean_absolute_difference_as_percent_of_the_mean_size": 0.6, "mean_absolute_difference_in_changes_between_members_as_percent_of_their_mean_size": 7.7}, "rev-vdW-DF2 against r²SCAN+rVV10": {"on_each_member's_sign": {"agree": 2, "disagree": 0}, "on_each_pair's_order": {"agree": 1, "disagree": 0}, "mean_difference": 0.135, "mean_absolute_difference_as_percent_of_the_mean_size": 7.5, "mean_absolute_difference_in_changes_between_members_as_percent_of_their_mean_size": 3.8}, "RPBE against r²SCAN+rVV10": {"on_each_member's_sign": {"agree": 2, "disagree": 0}, "on_each_pair's_order": {"agree": 0, "disagree": 1}, "mean_difference": 1.29, "mean_absolute_difference_as_percent_of_the_mean_size": 71.5, "mean_absolute_difference_in_changes_between_members_as_percent_of_their_mean_size": 265.4}}}, {"quantity": "the energy for the atom to leave with its ligands, in eV", "methods_and_checks": ["A model of a step in thermal atomic layer etching. Materials and reagents are varied systematically, so this pair needn't be a known or workable etch. Each value is the energy of its equation's right side less the left, so a large positive one is a very unfavourable step. What isn't in square brackets is a gas. Each gas is the one written molecule, though some would condense or form dimers, as those of Al and Ga do strongly. Plane-wave PAW DFT, with no zero-point terms. Learned potentials proposed the structures, r²SCAN+rVV10 converged them, and any other method is a single point on those. RPBE has no dispersion term, so can put a state that dispersion binds, as it does a large adsorbed molecule, far too high. This sort of step hasn't been checked against measurements on surfaces. With two or more ligands on the atom, one search alone can miss a far lower form. "], "members": [{"member": "1", "note": "[Pd with 1 PEt₃] → [vacancy] + PdCl₂(PEt₃). In r²SCAN+rVV10 the vacancy can heal by 1.3 eV.", "r²SCAN+rVV10": 3.49, "HSE06-D3(BJ)": 3.83, "rev-vdW-DF2": 2.95, "RPBE": 0.47}, {"member": "2", "note": "[Pd with 2 PEt₃] → [vacancy] + PdCl₂(PEt₃)₂. In r²SCAN+rVV10 the vacancy can heal by 1.3 eV.", "r²SCAN+rVV10": 3.5, "HSE06-D3(BJ)": 3.83, "rev-vdW-DF2": 2.95, "RPBE": -0.39}], "agreement": {"margin": 0.03, "all methods but RPBE": {"on_each_member's_sign": {"agree": 2, "disagree": 0}, "on_each_pair's_order": {"agree": 0, "disagree": 0, "too_close_to_tell": 1}}, "all methods": {"on_each_member's_sign": {"agree": 1, "disagree": 1}, "on_each_pair's_order": {"agree": 0, "disagree": 0, "too_close_to_tell": 1}}, "HSE06-D3(BJ) against r²SCAN+rVV10": {"on_each_member's_sign": {"agree": 2, "disagree": 0}, "on_each_pair's_order": {"agree": 0, "disagree": 0, "too_close_to_tell": 1}, "mean_difference": 0.335, "mean_absolute_difference_as_percent_of_the_mean_size": 9.6, "mean_absolute_difference_in_changes_between_members_as_percent_of_their_mean_size": null}, "rev-vdW-DF2 against r²SCAN+rVV10": {"on_each_member's_sign": {"agree": 2, "disagree": 0}, "on_each_pair's_order": {"agree": 0, "disagree": 0, "too_close_to_tell": 1}, "mean_difference": -0.545, "mean_absolute_difference_as_percent_of_the_mean_size": 15.6, "mean_absolute_difference_in_changes_between_members_as_percent_of_their_mean_size": null}, "RPBE against r²SCAN+rVV10": {"on_each_member's_sign": {"agree": 1, "disagree": 1}, "on_each_pair's_order": {"agree": 0, "disagree": 0, "too_close_to_tell": 1}, "mean_difference": -3.46, "mean_absolute_difference_as_percent_of_the_mean_size": 98.9, "mean_absolute_difference_in_changes_between_members_as_percent_of_their_mean_size": null}}}, {"quantity": "the energy of the whole removal from this site, in eV", "methods_and_checks": ["A model of a step in thermal atomic layer etching. Materials and reagents are varied systematically, so this pair needn't be a known or workable etch. Each value is the energy of its equation's right side less the left, so a large positive one is a very unfavourable step. What isn't in square brackets is a gas. Each gas is the one written molecule, though some would condense or form dimers, as those of Al and Ga do strongly. Plane-wave PAW DFT, with no zero-point terms. Learned potentials proposed the structures, r²SCAN+rVV10 converged them, and any other method is a single point on those. RPBE has no dispersion term, so can put a state that dispersion binds, as it does a large adsorbed molecule, far too high. This sort of step hasn't been checked against measurements on surfaces. With two or more ligands on the atom, one search alone can miss a far lower form. "], "members": [{"member": "1", "note": "[surface] + PEt₃ → [vacancy] + PdCl₂(PEt₃). In r²SCAN+rVV10 the vacancy can heal by 1.3 eV.", "r²SCAN+rVV10": 1.8, "HSE06-D3(BJ)": 2.17, "rev-vdW-DF2": 1.4, "RPBE": -0.26}, {"member": "2", "note": "[surface] + 2 PEt₃ → [vacancy] + PdCl₂(PEt₃)₂. In r²SCAN+rVV10 the vacancy can heal by 1.3 eV.", "r²SCAN+rVV10": -0.12, "HSE06-D3(BJ)": 0.23, "rev-vdW-DF2": -0.39, "RPBE": -1.42}], "agreement": {"margin": 0.03, "all methods but RPBE": {"on_each_member's_sign": {"agree": 1, "disagree": 1}, "on_each_pair's_order": {"agree": 1, "disagree": 0}}, "all methods": {"on_each_member's_sign": {"agree": 0, "disagree": 2}, "on_each_pair's_order": {"agree": 1, "disagree": 0}}, "HSE06-D3(BJ) against r²SCAN+rVV10": {"on_each_member's_sign": {"agree": 1, "disagree": 1}, "on_each_pair's_order": {"agree": 1, "disagree": 0}, "mean_difference": 0.36, "mean_absolute_difference_as_percent_of_the_mean_size": 37.5, "mean_absolute_difference_in_changes_between_members_as_percent_of_their_mean_size": 1.0}, "rev-vdW-DF2 against r²SCAN+rVV10": {"on_each_member's_sign": {"agree": 2, "disagree": 0}, "on_each_pair's_order": {"agree": 1, "disagree": 0}, "mean_difference": -0.335, "mean_absolute_difference_as_percent_of_the_mean_size": 34.9, "mean_absolute_difference_in_changes_between_members_as_percent_of_their_mean_size": 6.8}, "RPBE against r²SCAN+rVV10": {"on_each_member's_sign": {"agree": 1, "disagree": 1}, "on_each_pair's_order": {"agree": 1, "disagree": 0}, "mean_difference": -1.68, "mean_absolute_difference_as_percent_of_the_mean_size": 175.0, "mean_absolute_difference_in_changes_between_members_as_percent_of_their_mean_size": 39.6}}}, {"quantity": "the energy of the whole removal from the bulk crystal, in eV", "methods_and_checks": ["A model of a step in thermal atomic layer etching. Materials and reagents are varied systematically, so this pair needn't be a known or workable etch. Each value is the energy of its equation's right side less the left, so a large positive one is a very unfavourable step. What isn't in square brackets is a gas. Each gas is the one written molecule, though some would condense or form dimers, as those of Al and Ga do strongly. Plane-wave PAW DFT, with no zero-point terms. Learned potentials proposed the structures, r²SCAN+rVV10 converged them, and any other method is a single point on those. RPBE has no dispersion term, so can put a state that dispersion binds, as it does a large adsorbed molecule, far too high. This sort of step hasn't been checked against measurements on surfaces. With two or more ligands on the atom, one search alone can miss a far lower form. "], "members": [{"member": "1", "note": "[Pd's share of the crystal] + PEt₃ → PdCl₂(PEt₃).", "r²SCAN+rVV10": -0.49, "HSE06-D3(BJ)": -0.38, "rev-vdW-DF2": -0.53, "RPBE": -1.15}, {"member": "2", "note": "[Pd's share of the crystal] + 2 PEt₃ → PdCl₂(PEt₃)₂.", "r²SCAN+rVV10": -2.42, "HSE06-D3(BJ)": -2.32, "rev-vdW-DF2": -2.32, "RPBE": -2.32}], "agreement": {"margin": 0.03, "all methods but RPBE": {"on_each_member's_sign": {"agree": 2, "disagree": 0}, "on_each_pair's_order": {"agree": 1, "disagree": 0}}, "all methods": {"on_each_member's_sign": {"agree": 2, "disagree": 0}, "on_each_pair's_order": {"agree": 1, "disagree": 0}}, "HSE06-D3(BJ) against r²SCAN+rVV10": {"on_each_member's_sign": {"agree": 2, "disagree": 0}, "on_each_pair's_order": {"agree": 1, "disagree": 0}, "mean_difference": 0.105, "mean_absolute_difference_as_percent_of_the_mean_size": 7.2, "mean_absolute_difference_in_changes_between_members_as_percent_of_their_mean_size": 0.5}, "rev-vdW-DF2 against r²SCAN+rVV10": {"on_each_member's_sign": {"agree": 2, "disagree": 0}, "on_each_pair's_order": {"agree": 1, "disagree": 0}, "mean_difference": 0.03, "mean_absolute_difference_as_percent_of_the_mean_size": 4.8, "mean_absolute_difference_in_changes_between_members_as_percent_of_their_mean_size": 7.3}, "RPBE against r²SCAN+rVV10": {"on_each_member's_sign": {"agree": 2, "disagree": 0}, "on_each_pair's_order": {"agree": 1, "disagree": 0}, "mean_difference": -0.28, "mean_absolute_difference_as_percent_of_the_mean_size": 26.1, "mean_absolute_difference_in_changes_between_members_as_percent_of_their_mean_size": 39.4}}}]}